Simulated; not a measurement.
{"formula": "WNi12In3", "space_group": "P4/mmm", "property": "Bader charges", "method": {"name": "r²SCAN, with Bader's analysis of the density", "program": "our DFT code", "known_error": "In our tests on over 100 crystals, our DFT code's and VASP's mean charges of an element differed by 0.01 e in the median, and by about 0.3 e at most, in perchlorates, where our DFT code's match a calculation with all the electrons."}, "notes": ["Sites are numbered by element in the order of the structure's list, and are given only where an element's atoms differ by 0.05 e or more.", "A Bader charge is not an oxidation state: in a salt it's usually smaller, and in an alloy it also counts how the atoms share the space.", "Our own script averages the atoms' charges, and gives any maximum of the density on a bond between two like atoms of a non-metal or metalloid to those atoms.", "Electrons between the atoms, as in an electride, count as an atom's unless the density has a maximum there.", "The values leave out spin–orbit coupling."], "caution": "The crystal's structure or ground state is in some doubt; see the notes after the results.", "values": {"mean_charges_e": {"W": 0.85, "Ni": -0.2, "In": 0.53}, "charges_of_unlike_sites_e": {"Ni1": -0.22, "Ni2": -0.18, "Ni3": -0.2, "Ni4": -0.23, "Ni5": -0.18}, "mean_basin_volumes_Å3": {"W": 13.4, "Ni": 11.8, "In": 14.1}}, "structure": {"cell": {"a": 3.669, "c": 14.672}, "sites": [["W", "1a", 0, 0, 0], ["Ni", "1c", 0.5, 0.5, 0], ["Ni", "1d", 0.5, 0.5, 0.5], ["Ni", "2h", 0.5, 0.5, 0.2441], ["Ni", "4i", 0, 0.5, 0.1153], ["Ni", "4i", 0, 0.5, 0.3736], ["In", "1b", 0, 0, 0.5], ["In", "2g", 0, 0, 0.2481]], "relaxed_in": "r²SCAN", "starting_structure": "a guess, made by putting other elements into a known structure and scaling its cell"}, "ground_state": {"method": "r²SCAN", "program": "our DFT code", "energy_above_hull_meV_per_atom": 38, "magnetic_order": "ferromagnetic", "kind_of_order_is_decided_in_this_method": false}, "notes_on_the_results": {"notes": ["The remaining notes are on the crystal's structure and ground state.", "The magnetic order is undecided, since the lowest states are too close to rank with confidence. DFT often gives a metal weak moments that the real one lacks, so this one's may not be real."]}, "run_times": {"this_property": ["Our DFT code, r²SCAN single point with Bader charges (16 atoms, 1,296 k-points, spin-polarised): 2.5 min on 16 vCPUs (Intel Xeon)."]}}